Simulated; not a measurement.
{"material": "Fd-3m Ge(111) on P-31m CaSb₂O₆(10-11)", "family": "junctions of semiconductors and insulators", "design": {"substrate": "CaSb2O6", "film": "Ge", "fit": 1}, "method": "One abrupt interface between two stoichiometric slabs in vacuum, at 0 K, with the film strained to the substrate. Indices are on the axes of each space group's standard setting. Each crystal was relaxed beforehand in r²SCAN+rVV10 in VASP. The learned potential PET-MAD ranked its faces and endings, and with D3 chose the arrangement, and but for magnetic metals and some other magnets set the film's thinning and inner displacements and each slab's far face, which DFT holds as they are. r²SCAN+rVV10 in our DFT code (PAW, 480 eV, dipole correction) relaxed up to 6 Å on each side of the interface, and the same atoms of each slab alone, for up to three pairs of endings. The values are those of the pair with the highest work of separation less the cost of its two cuts, which is the potential's less what the bare slabs gain in DFT. Band edges are those of the unstrained bulk crystals in HSE06, plus any spin–orbit shift from r²SCAN in VASP, lined up by the atoms' potentials in each slab's middle, and followed to the interface along any field there.", "check_against_measurements": {"summary": "The valence offsets were compared with published measurements on 103 pairs, whatever face was measured, and the conduction offsets on 40, many of them derived from measured gaps. They were 0.91 and 0.93 eV off (root mean square). Half of the valence offsets were within 0.38 eV, but 19 missed by over 1 eV, and the worst by 3.9 eV. Sorted afterwards, those with a face that is said to be made neutral by a partly filled plane, or with a warning of a field, did no better than predicting no change, and those with a gap of over 6 eV were about 1.2 eV off. The work and the dipole are unchecked. About a fifth of the library was added after this comparison: most of its magnets, ordered alloys and semimetals, every crystal of over 24 atoms, and those with Pr, Nd or a noble gas.", "properties": {"valence offset": {"bar": "missed, with a mean error in a change of 0.92 eV, against a bar of 0.35 and 1.76 for predicting no change", "least_change_taken_as_resolved": "0.95 eV"}, "conduction offset": {"bar": "missed, with a mean error in a change of 0.70 eV, against a bar of 0.35 and 1.42 for predicting no change", "least_change_taken_as_resolved": "0.95 eV"}}}, "known_limit": "Our DFT code often warns that a k-mesh, which is shifted off Γ, lacks the crystal's symmetry. For 107 bulk crystals with that warning, the HSE06 gaps were within 0.1 eV of VASP's. Its effect on the slabs is untested.", "warnings": ["Nothing tests how far the two crystals would react in time, or whether this interface could be grown. Other faces, endings or oxygen contents can give very different values."], "caution": "Some of these results are doubtful; see the notes after them.", "substrate": {"formula": "CaSb2O6", "space_group": "P-31m", "lattice_lengths_A": [5.253, 5.253, 4.989], "face": "(10-11)", "cells_in_the_ending": 1, "outer_planes_before_relaxing": "O₂, SbO at 0.8 Å, CaO at 1.3 Å, Sb at 1.7 Å", "on_the_relaxed_bare_face": "each element's outermost atom lies at a depth of 0.0 Å for O, 0.7 Å for Sb and 1.1 Å for Ca", "hse06_gap_eV": 4.8, "r2scan_rvv10_gap_without_spin_orbit_coupling_eV": 3.64, "spin_orbit_coupling_included": true, "bare_ionisation_energy_eV": 8.91, "bare_electron_affinity_eV": 4.1}, "film": {"formula": "Ge", "space_group": "Fd-3m", "lattice_lengths_A": [5.658, 5.658, 5.658], "face": "(111)", "cells_in_the_ending": 1, "outer_planes_before_relaxing": "Ge, Ge at 0.8 Å", "note": "The lattice lengths are the unstrained crystal's, and the bare levels the strained film's.", "hse06_gap_eV": 0.67, "r2scan_rvv10_gap_without_spin_orbit_coupling_eV": 0.44, "spin_orbit_coupling_included": true, "bare_ionisation_energy_eV": 4.69, "bare_electron_affinity_eV": 4.02}, "fit": "5 cells of Ge(111) on 2 of CaSb₂O₆(10-11), with [1-21] along [11-2-3], in 70.9 Å² and 183 atoms; the film is strained by +4.7% and −2.2% in the plane and −0.5% along its normal", "values": {"valence_offset_eV": 4.01, "conduction_offset_eV": -0.12, "work_of_separation_J_per_m2": 1.44, "shortest_distance_across_A": 1.8, "interface_dipole_eV": -0.21, "alignment": "between types I and II, as the two conduction edges are nearly level"}, "standard_errors": {}, "definitions": {"valence_offset_eV": "The film's valence edge less the substrate's.", "conduction_offset_eV": "The film's conduction edge less the substrate's.", "work_of_separation_J_per_m2": "The energy to part the interface into two relaxed slabs, with the film still strained.", "shortest_distance_across_A": "The shortest distance between an atom of the substrate and one of the film.", "interface_dipole_eV": "How far joining raises the film's levels against the substrate's, from where a common vacuum level puts them."}, "search": ["the learned potential PET-MAD, with D3's dispersion, relaxed 32 placings, and has a work of separation of 1.55 J/m² for this one", "CaSb₂O₆ ends, before relaxing and in one cell of its face, in O₂, SbO at 0.8 Å, CaO at 1.3 Å, Sb at 1.7 Å", "Ge ends, before relaxing and in one cell of its face, in Ge, Ge at 0.8 Å", "the far face of Ge, away from the interface, is capped with hydrogen, which the count of atoms includes"], "other_endings": [], "bonding": "shortest distance across 1.80 Å (Ge–O, the film's atom first); contacts within 1.17 times their covalent radii and 0.7 Å of both atoms' shortest: Ge–O 4.2 per nm² at 1.80–1.88 Å, Ge–Sb 2.8 per nm² at 2.65–2.84 Å", "structure": {"cell_A": [[-2.626, 6.752, 0.0], [-7.879, -6.752, 0.0], [0.0, 0.0, 56.0]], "symbols": "O O Sb O Ca O Sb O O O O Sb O Ca O Sb O O O O Sb O Ca O Sb O O O O Sb O Ca O Sb O O O O Sb O Ca O Sb O O O O Sb O Ca O Sb O O O O Sb O Ca O Sb O O O O Sb O Ca O Sb O O O O Sb O Ca O Sb O O O O Sb O Ca O Sb O O O O Sb O Ca O Sb O O O O Sb O Ca O Sb O O Ge Ge Ge Ge Ge Ge Ge Ge Ge Ge Ge Ge Ge Ge H Ge Ge Ge Ge Ge Ge Ge Ge Ge Ge Ge Ge Ge Ge H Ge Ge Ge Ge Ge Ge Ge Ge Ge Ge Ge Ge Ge Ge H Ge Ge Ge Ge Ge Ge Ge Ge Ge Ge Ge Ge Ge Ge H Ge Ge Ge Ge Ge Ge Ge Ge Ge Ge Ge Ge Ge Ge H", "substrate_atoms": 108, "positions_from_the_learned_potential_A": [[-1.55, 1.98, 6.54], [-5.9, -0.79, 6.68], [-7.95, -5.87, 7.27], [-6.93, -4.1, 7.3], [-7.73, -1.83, 7.67], [-3.53, 0.29, 7.91], [-2.62, 2.08, 8.18], [-1.93, 3.91, 8.61], [-1.0, 1.15, 8.97], [-6.91, -1.73, 9.86], [-3.36, 2.29, 10.04], [-2.62, 4.1, 10.47], [-9.54, -0.92, 10.76], [-7.87, -5.5, 11.07], [-8.85, -3.35, 11.33], [-7.88, -1.62, 11.6], [-1.93, 0.21, 11.99], [-3.59, 4.22, 12.22], [-4.29, 1.33, 13.22], [-8.57, -1.41, 13.46], [-2.63, 0.42, 13.84], [-1.66, 2.14, 14.11], [-2.63, 4.31, 14.4], [-6.22, -0.28, 14.69], [-7.88, -5.31, 14.96], [-7.19, -3.48, 15.35], [-3.59, 0.53, 15.58], [-9.54, -2.35, 16.58], [-0.69, 1.66, 16.82], [-7.88, -3.26, 17.2], [-6.91, -1.54, 17.47], [-2.63, 0.62, 17.76], [-3.59, 2.79, 18.05], [-2.63, 4.51, 18.32], [-9.81, -0.42, 18.71], [-8.85, -3.16, 18.94], [-1.66, 0.71, 19.95], [-3.32, 4.72, 20.18], [-2.62, 6.55, 20.54], [-4.31, 1.53, 20.86], [-7.85, -3.04, 21.13], [-8.85, -0.9, 21.42], [-2.63, 0.83, 21.66], [-1.9, 2.66, 22.05], [-6.23, -0.14, 22.28], [-6.72, -2.96, 23.69], [-3.25, 1.02, 23.53], [-2.48, 2.85, 23.94], [-9.37, -2.16, 24.23], [-5.16, -0.22, 24.27], [-8.69, -4.66, 24.73], [-7.82, -2.89, 25.35], [-6.49, -1.27, 25.93], [-3.31, 2.8, 25.69], [-6.81, 1.98, 6.54], [-3.27, 5.96, 6.68], [-5.32, 0.88, 7.27], [-4.31, 2.65, 7.3], [-2.47, -1.83, 7.67], [-8.78, 0.29, 7.91], [-7.87, 2.08, 8.18], [-4.55, -2.84, 8.61], [-6.26, 1.15, 8.97], [-4.29, 5.02, 9.86], [-5.98, -4.46, 10.04], [-5.25, -2.65, 10.47], [-4.29, -0.92, 10.76], [-5.25, 1.25, 11.07], [-6.22, 3.4, 11.33], [-2.63, -1.62, 11.6], [-7.19, 0.21, 11.99], [-6.22, -2.53, 12.22], [-6.91, -5.42, 13.22], [-3.32, -1.41, 13.46], [-7.88, 0.42, 13.84], [-6.91, 2.14, 14.11], [-5.25, -2.44, 14.4], [-0.97, -0.28, 14.69], [-5.25, 1.44, 14.96], [-4.56, 3.27, 15.35], [-8.85, 0.53, 15.58], [-4.29, -2.35, 16.58], [-5.95, 1.66, 16.82], [-5.25, 3.49, 17.2], [-4.29, 5.21, 17.47], [-7.88, 0.62, 17.76], [-6.22, -3.97, 18.05], [-5.25, -2.24, 18.32], [-4.56, -0.42, 18.71], [-6.22, 3.6, 18.94], [-6.91, 0.71, 19.95], [-5.95, -2.03, 20.18], [-5.26, -0.2, 20.54], [-6.92, -5.22, 20.89], [-5.24, 3.71, 21.17], [-3.62, -0.89, 21.46], [-7.88, 0.82, 21.7], [-7.17, 2.63, 22.18], [-0.98, -0.12, 22.27], [-4.18, 3.86, 23.53], [-8.53, 0.93, 23.6], [-5.11, -4.06, 24.1], [-4.16, -2.34, 24.51], [-2.7, 6.63, 24.3], [-6.05, 1.94, 24.79], [-5.07, 3.75, 25.34], [-1.82, -0.95, 25.75], [-6.18, -4.25, 25.92], [-7.06, -3.18, 47.91], [-5.66, -1.34, 47.16], [-5.66, -1.34, 44.71], [-4.79, -3.54, 43.91], [-4.8, -3.52, 41.46], [-7.08, -3.03, 40.66], [-7.08, -3.07, 38.21], [-5.68, -1.23, 37.41], [-5.68, -1.27, 34.96], [-4.8, -3.48, 34.16], [-4.77, -3.46, 31.75], [-7.08, -2.98, 31.12], [-7.1, -2.97, 28.75], [-5.9, -1.14, 27.66], [-7.06, -3.2, 49.46], [-2.86, 2.22, 47.91], [-9.34, -2.69, 47.16], [-9.34, -2.69, 44.71], [-8.47, -4.89, 43.91], [-8.48, -4.87, 41.46], [-2.87, 2.37, 40.66], [-2.87, 2.33, 38.21], [-9.35, -2.58, 37.41], [-9.35, -2.62, 34.96], [-8.48, -4.83, 34.16], [-8.51, -4.86, 31.71], [-2.85, 2.39, 30.73], [-2.87, 2.3, 28.16], [-9.23, -2.58, 27.71], [-2.86, 2.2, 49.46], [-10.21, -0.48, 47.91], [-8.82, 1.36, 47.16], [-8.82, 1.36, 44.71], [-7.94, -0.84, 43.91], [-7.95, -0.82, 41.46], [-10.23, -0.33, 40.66], [-10.23, -0.37, 38.21], [-6.2, -5.28, 37.41], [-8.83, 1.43, 34.96], [-7.95, -0.78, 34.16], [-7.97, -0.75, 31.72], [-10.23, -0.27, 30.79], [-10.17, -0.29, 28.27], [-6.19, -5.0, 27.65], [-10.21, -0.5, 49.46], [-6.54, 0.87, 47.91], [-5.14, 2.71, 47.16], [-5.14, 2.71, 44.71], [-4.27, 0.51, 43.91], [-4.27, 0.53, 41.46], [-6.55, 1.02, 40.66], [-6.55, 0.98, 38.21], [-5.15, 2.82, 37.41], [-5.15, 2.78, 34.96], [-4.28, 0.57, 34.16], [-4.28, 0.64, 31.71], [-6.56, 1.08, 30.88], [-6.59, 1.12, 28.41], [-5.22, 3.04, 27.87], [-6.54, 0.85, 49.46], [-3.39, -1.83, 47.91], [-1.99, 0.01, 47.16], [-1.99, 0.01, 44.71], [-3.74, 4.56, 43.91], [-3.75, 4.58, 41.46], [-3.4, -1.68, 40.66], [-3.4, -1.72, 38.21], [-2.0, 0.12, 37.41], [-2.0, 0.08, 34.96], [-3.75, 4.62, 34.16], [-3.73, 4.61, 31.65], [-3.43, -1.57, 30.96], [-3.56, -1.58, 28.54], [-1.98, -0.12, 27.39], [-3.38, -1.85, 49.46]], "relaxed_positions_A": [[-1.55, 1.98, 6.54], [-5.9, -0.79, 6.68], [-7.95, -5.87, 7.27], [-6.93, -4.1, 7.3], [-7.73, -1.83, 7.67], [-3.53, 0.29, 7.91], [-2.62, 2.08, 8.18], [-1.93, 3.91, 8.61], [-1.0, 1.15, 8.97], [-6.91, -1.73, 9.86], [-3.36, 2.29, 10.04], [-2.62, 4.1, 10.47], [-9.54, -0.92, 10.76], [-7.87, -5.5, 11.07], [-8.85, -3.35, 11.33], [-7.88, -1.62, 11.6], [-1.93, 0.21, 11.99], [-3.59, 4.22, 12.22], [-4.29, 1.33, 13.22], [-8.57, -1.41, 13.46], [-2.63, 0.42, 13.84], [-1.66, 2.14, 14.11], [-2.63, 4.31, 14.4], [-6.22, -0.28, 14.69], [-7.88, -5.31, 14.96], [-7.19, -3.48, 15.35], [-3.59, 0.53, 15.58], [-9.54, -2.35, 16.58], [-0.69, 1.66, 16.82], [-7.88, -3.26, 17.2], [-6.91, -1.54, 17.47], [-2.63, 0.62, 17.76], [-3.59, 2.79, 18.05], [-2.63, 4.51, 18.32], [-9.81, -0.42, 18.71], [-8.85, -3.16, 18.94], [-1.66, 0.71, 19.95], [-3.32, 4.72, 20.18], [-2.62, 6.55, 20.55], [-4.31, 1.53, 20.84], [-7.82, -3.04, 21.23], [-8.84, -0.9, 21.39], [-2.63, 0.83, 21.66], [-1.93, 2.66, 22.02], [-6.24, -0.16, 22.27], [-6.71, -3.0, 23.62], [-3.26, 1.02, 23.5], [-2.5, 2.86, 23.91], [-9.4, -2.17, 24.14], [-5.13, -0.21, 24.29], [-8.72, -4.66, 24.68], [-7.83, -2.89, 25.28], [-6.41, -1.2, 25.92], [-3.34, 2.77, 25.64], [-6.81, 1.98, 6.54], [-3.27, 5.96, 6.68], [-5.32, 0.88, 7.27], [-4.31, 2.65, 7.3], [-2.47, -1.83, 7.67], [-8.78, 0.29, 7.91], [-7.87, 2.08, 8.18], [-4.55, -2.84, 8.61], [-6.26, 1.15, 8.97], [-4.29, 5.02, 9.86], [-5.98, -4.46, 10.04], [-5.25, -2.65, 10.47], [-4.29, -0.92, 10.76], [-5.25, 1.25, 11.07], [-6.22, 3.4, 11.33], [-2.63, -1.62, 11.6], [-7.19, 0.21, 11.99], [-6.22, -2.53, 12.22], [-6.91, -5.42, 13.22], [-3.32, -1.41, 13.46], [-7.88, 0.42, 13.84], [-6.91, 2.14, 14.11], [-5.25, -2.44, 14.4], [-0.97, -0.28, 14.69], [-5.25, 1.44, 14.96], [-4.56, 3.27, 15.35], [-8.85, 0.53, 15.58], [-4.29, -2.35, 16.58], [-5.95, 1.66, 16.82], [-5.25, 3.49, 17.2], [-4.29, 5.21, 17.47], [-7.88, 0.62, 17.76], [-6.22, -3.97, 18.05], [-5.25, -2.24, 18.32], [-4.56, -0.42, 18.71], [-6.22, 3.6, 18.94], [-6.91, 0.71, 19.95], [-5.95, -2.03, 20.18], [-5.26, -0.2, 20.55], [-6.92, -5.23, 20.87], [-5.24, 3.7, 21.24], [-3.62, -0.9, 21.44], [-7.88, 0.81, 21.7], [-7.16, 2.6, 22.17], [-0.98, -0.12, 22.26], [-4.21, 3.85, 23.5], [-8.53, 0.91, 23.58], [-5.11, -4.08, 24.11], [-4.17, -2.36, 24.47], [-2.72, 6.63, 24.33], [-6.05, 1.93, 24.78], [-5.09, 3.74, 25.34], [-1.85, -0.96, 25.73], [-6.16, -4.31, 25.88], [-7.12, -3.1, 47.9], [-5.72, -1.26, 47.15], [-5.72, -1.26, 44.7], [-4.85, -3.46, 43.9], [-4.86, -3.44, 41.45], [-7.13, -2.95, 40.65], [-7.13, -2.99, 38.2], [-5.73, -1.15, 37.4], [-5.73, -1.19, 34.95], [-4.86, -3.4, 34.15], [-4.82, -3.38, 31.73], [-7.11, -2.91, 31.09], [-7.17, -2.92, 28.71], [-5.94, -1.11, 27.65], [-7.12, -3.12, 49.45], [-2.92, 2.3, 47.9], [-9.4, -2.61, 47.15], [-9.4, -2.61, 44.7], [-8.52, -4.81, 43.9], [-8.53, -4.79, 41.45], [-2.93, 2.45, 40.65], [-2.93, 2.41, 38.2], [-9.41, -2.5, 37.4], [-9.41, -2.54, 34.95], [-8.53, -4.75, 34.15], [-8.56, -4.77, 31.7], [-2.89, 2.46, 30.74], [-2.9, 2.34, 28.18], [-9.31, -2.52, 27.68], [-2.91, 2.28, 49.45], [-10.27, -0.4, 47.9], [-8.87, 1.44, 47.15], [-8.87, 1.44, 44.7], [-8.0, -0.76, 43.9], [-8.01, -0.74, 41.45], [-10.28, -0.25, 40.65], [-10.28, -0.29, 38.2], [-6.26, -5.2, 37.4], [-8.88, 1.51, 34.95], [-8.01, -0.7, 34.15], [-8.02, -0.67, 31.71], [-10.27, -0.19, 30.8], [-10.21, -0.23, 28.26], [-6.21, -4.96, 27.65], [-10.27, -0.42, 49.45], [-6.59, 0.95, 47.9], [-5.19, 2.79, 47.15], [-5.19, 2.79, 44.7], [-4.32, 0.59, 43.9], [-4.33, 0.61, 41.45], [-6.61, 1.1, 40.65], [-6.61, 1.06, 38.2], [-5.21, 2.9, 37.4], [-5.21, 2.86, 34.95], [-4.33, 0.65, 34.15], [-4.32, 0.71, 31.71], [-6.6, 1.15, 30.9], [-6.63, 1.15, 28.43], [-5.26, 3.07, 27.89], [-6.59, 0.93, 49.45], [-3.44, -1.75, 47.9], [-2.04, 0.09, 47.15], [-2.04, 0.09, 44.7], [-3.8, 4.64, 43.9], [-3.81, 4.66, 41.45], [-3.46, -1.6, 40.65], [-3.46, -1.64, 38.2], [-2.06, 0.2, 37.4], [-2.05, 0.16, 34.95], [-3.81, 4.7, 34.15], [-3.78, 4.7, 31.63], [-3.47, -1.5, 30.95], [-3.62, -1.54, 28.52], [-2.0, -0.12, 27.39], [-3.44, -1.77, 49.45]], "largest_force_eV_per_A": 0.068}, "notes_on_the_results": {"warnings": ["Alone, the slab of Ge has states deep in its gap, as a face that isn't fully reconstructed does. Its bare levels, the dipole and the work may therefore be far from a real surface's, and so may the line-up where the crystals hardly bond.", "The joined cell has next to no gap in r²SCAN, so the offsets depend on how the states there are filled."]}, "run_times": ["structure search with the learned potential PET-MAD and D3 (183 atoms): 516 s on 16 vCPUs (AMD EPYC).", "r²SCAN+rVV10 potentials and edges of a bulk crystal in our DFT code, 2 runs (2 to 9 atoms): 3 to 4 s each on 16 vCPUs (AMD EPYC).", "HSE06 band edges of a bulk crystal in our DFT code, 2 runs (2 to 9 atoms): 4 to 10 s each on 16 vCPUs (AMD EPYC).", "r²SCAN+rVV10 relaxation of a slab in our DFT code, 3 runs (75 to 183 atoms): 67 to 457 s each on 16 vCPUs (AMD EPYC).", "r²SCAN+rVV10 single point of a slab in our DFT code, 3 runs (75 to 183 atoms): 38 to 229 s each on 16 vCPUs (AMD EPYC)."]}